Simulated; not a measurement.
{"formula": "Ba4Cu2O7", "space_group": "P2_1/c", "property": "lattice thermal conductivity", "of": {"temperature_K": 300}, "method": {"name": "the phonons' Boltzmann equation with three-phonon, four-phonon and isotope scattering, and wave-like tunnelling between branches, on forces from r²SCAN", "program": "The DFT code, phono3py 4.13 and FourPhonon 1.3, with our own scripts for the force constants", "known_error": "In our test of r²SCAN near 300 K on 44 crystals that are bonded in three dimensions, it lay typically 13% above single crystals' measured values and 50% above polycrystals', and one in ten was off by a factor of 2."}, "notes": ["The crystal is taken as perfectly ordered, and any mixing of its elements on one kind of site, as in a solid solution, would usually lower the conductivity, and greatly if their masses differ widely.", "The conductivity is a mean over directions, for the perfect lattice as it is at 0 K, whether or not that survives to this temperature.", "The force constants were fitted to the forces in 70 randomly displaced supercells, with Born charges found by perturbation theory with r²SCAN.", "The strongest bonds set the cubic forces' share, which says little of a loosely held atom.", "The carriers' medians are weighted by the heat that each mode carries, and that of the free path needn't be the product of the other two. These medians follow whichever modes still carry the heat, so more scattering can raise them.", "Branches are counted from the lowest at each wavevector.", "The phonons' mesh has 315 wavevectors, and a listed mode's share of the heat is that of all its equivalent wavevectors together. The modes nearest Γ also stand for the longer waves that the mesh misses, so their shares, and those of the lowest frequencies, depend on the mesh.", "Tunnelling between branches is in the conductivity, and is left out of the shares of the heat and of the medians.", "The grains' walls are taken to scatter every phonon. The values by axis within one grain have the bulk crystal's tunnelling.", "An element's sites are numbered in the order in which the structure lists them.", "Wavevectors q are in the reciprocal axes of the conventional cell.", "The remaining notes are on the crystal's structure and ground state.", "In our tests on oxides and fluorides of Cu or Ag that is beyond divalent, the gap in r²SCAN was typically 45 to 65% narrower than HSE06's, which may itself be too wide."], "structure": {"cell": {"a": 7.016, "b": 5.73, "c": 11.353, "beta": 113.91}, "sites": [["Ba", "4e", 0.2869, 0.2407, 0.9387], ["Ba", "4e", 0.2871, 0.7361, 0.7051], ["Cu", "4e", 0.0002, 0.7451, 0.3838], ["O", "2a", 0, 0, 0], ["O", "4e", -0.0001, 0.0201, 0.7232], ["O", "4e", 0.2938, 0.2399, 0.6851], ["O", "4e", 0.2943, 0.743, 0.9616]], "relaxed_in": "r²SCAN", "starting_structure": "a guess, made by putting other elements into another crystal's structure, and relaxing or resizing it with learned potentials"}, "values": {"conductivity_W_per_m_K": 3.9, "conductivity_by_axis_W_per_m_K": {"a": 4.0, "b": 3.7, "c": 3.8}, "isotopically_pure_conductivity_W_per_m_K": 3.9, "conductivity_in_100_nm_grains_W_per_m_K": 2.4, "conductivity_by_axis_within_one_100_nm_grain_W_per_m_K": {"a": 2.4, "b": 2.4, "c": 2.5}, "frequency_below_which_heat_is_carried_in_100_nm_grains_cm-1": {"50%": 59, "90%": 128}, "percent_of_heat_by_the_lowest_three_branches_in_100_nm_grains": 60, "lattice_thermal_diffusivity_mm2_per_s": 1.7, "isochoric_heat_capacity_MJ_per_m3_K": 2.21, "heat_carriers": {"median_free_path_nm": 53, "median_speed_km_per_s": 2.5, "median_lifetime_ps": 19, "percent_of_heat_capacity_that_carries_half_the_heat": 0.48}, "frequency_below_which_heat_is_carried_cm-1": {"50%": 43, "90%": 104}, "percent_of_heat_by_frequency_cm-1": {"0 to 20": 15, "20 to 40": 30, "40 to 60": 22, "60 to 80": 16, "80 to 100": 5, "100 to 120": 4, "120 to 140": 2, "140 to 160": 1, "over 160": 4}, "percent_of_heat_by_branch": {"1": 26, "2": 23, "3": 24, "4": 3, "5": 7, "6": 1, "7 to 78": 15}, "modes_that_carry_the_most_heat": [{"branch": 3, "at": "q = (0, 1/9, 1/5)", "equivalent_wavevectors": 4, "frequency_cm-1": 43, "speed_km_per_s": 4.6, "lifetime_ps": 27, "percent_of_heat": 3.0}, {"branch": 1, "at": "q = (0, 1/9, 0)", "equivalent_wavevectors": 2, "frequency_cm-1": 16, "speed_km_per_s": 2.5, "lifetime_ps": 160, "percent_of_heat": 3.0}, {"branch": 2, "at": "q = (1/7, 0, 0)", "equivalent_wavevectors": 2, "frequency_cm-1": 18, "speed_km_per_s": 2.4, "lifetime_ps": 160, "percent_of_heat": 3.0}, {"branch": 1, "at": "q = (1/7, 0, 0)", "equivalent_wavevectors": 2, "frequency_cm-1": 18, "speed_km_per_s": 2.3, "lifetime_ps": 150, "percent_of_heat": 2.8}, {"branch": 3, "at": "q = (1/7, 0, 0)", "equivalent_wavevectors": 2, "frequency_cm-1": 39, "speed_km_per_s": 5.1, "lifetime_ps": 31, "percent_of_heat": 2.7}, {"branch": 3, "at": "q = (1/7, 1/9, −1/5)", "equivalent_wavevectors": 4, "frequency_cm-1": 47, "speed_km_per_s": 4.5, "lifetime_ps": 22, "percent_of_heat": 2.5}, {"branch": 3, "at": "q = (1/7, 1/9, 0)", "equivalent_wavevectors": 4, "frequency_cm-1": 47, "speed_km_per_s": 4.6, "lifetime_ps": 20, "percent_of_heat": 2.4}, {"branch": 3, "at": "q = (0, 0, 1/5)", "equivalent_wavevectors": 2, "frequency_cm-1": 31, "speed_km_per_s": 4.7, "lifetime_ps": 35, "percent_of_heat": 2.3}], "heat_capacity_weighted_anharmonic_linewidth_percent_of_frequency": 2.8, "cubic_forces_at_classical_thermal_displacements_percent_of_harmonic": 18, "four_phonon_percent_of_heat_carrying_phonons_scattering": 5, "tunnelling_percent_of_conductivity": 7}, "ground_state": {"method": "r²SCAN", "program": "dft", "energy_above_hull_meV_per_atom": 0, "magnetic_order": "none"}, "notes_on_the_results": {"notes": ["The conductivity would be 5% higher without four-phonon scattering, and unchanged in the relaxation-time approximation.", "Our own correction for the longest sound waves, which phono3py's mesh samples poorly, gives 16% of the conductivity.", "Tunnelling isn't calculated again for the mean values without four-phonon scattering, with one isotope of each element and in grains, but is held at 0.26 W/(m K).", "By the fitted force constants, the lowest optical mode at Γ is 71 cm⁻¹, moving the atoms mostly along b, with 83% of its kinetic energy on Ba (67% on Ba2 and 15% on Ba1) and 11% on Cu; and the lowest mode of the waves that double the cell, at q = (0, 0, 1/2), is 41 cm⁻¹, with 73% of its kinetic energy on Ba (37% on Ba2 and 36% on Ba1), 14% on Cu and 13% on O.", "A separate calculation of its harmonic spectrum, by frozen waves, found no imaginary mode at its own wavevectors."]}, "run_times": {"this_property": ["Drawing of randomly displaced supercells: 2 s on 4 vCPUs (AMD EPYC).", "r²SCAN single point, 74 runs: from 16 s (104 atoms, 4 k-points) to 1.8 min (130 atoms, 12 k-points) on 16 vCPUs (AMD EPYC), summing to 47 min.", "r²SCAN DFPT permittivity and Born charges with their ground state (26 atoms, 60 k-points, further k-points of its own for the field's response): 59 s on 16 vCPUs (AMD EPYC).", "phono3py and FourPhonon, phonon Boltzmann transport with three-phonon scattering and randomly sampled four-phonon processes, after a fit of force constants to given forces (26 atoms, 315 three-phonon q-points): 14 min on 16 vCPUs (AMD EPYC).", "Together these used 16 vCPU-hours."]}}